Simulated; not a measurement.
{"material": "F-43m BN(100) on I-42d CuBS₂(101)", "family": "junctions of semiconductors and insulators", "design": {"substrate": "CuBS2", "film": "BN F-43m", "fit": 1}, "method": "One abrupt interface between two stoichiometric slabs in vacuum, at 0 K, with the film strained to the substrate. Indices are on the axes of each space group's standard setting. Each crystal was relaxed beforehand in r²SCAN+rVV10 in VASP. The learned potential PET-MAD ranked its faces and endings, and with D3 chose the arrangement, and but for magnetic metals and some other magnets set the film's thinning and inner displacements and each slab's far face, which DFT holds as they are. r²SCAN+rVV10 in our DFT code (PAW, 480 eV, dipole correction) relaxed up to 6 Å on each side of the interface, and the same atoms of each slab alone, for up to three pairs of endings. The values are those of the pair whose joined cell has the lowest energy in that DFT, once their unlike far faces are allowed for. The joined cells have the same atoms, and what one far face costs more than another is taken from single points of the same method, on slabs as wide as one repeat of the ending, which have those far faces, as the potential relaxed them, under the same top. A pair whose interface has other shares of the elements can't be compared in that way. It is placed by its work of separation less the cost of its two cuts, which is the potential's with the bare slabs' gain in DFT taken off, against a pair that differs from it in nothing else, and where two do, against the one that puts it further forward. Band edges are those of the unstrained bulk crystals in HSE06, plus any spin–orbit shift, lined up by the atoms' potentials in each slab's middle, and followed to the interface along any field there. The spin–orbit shifts of CuBS₂ are from r²SCAN in VASP.", "check_against_measurements": {"summary": "The valence offsets were compared with published measurements on 103 pairs, whatever face was measured, and the conduction offsets on 40, many of them derived from measured gaps. They were 0.91 and 0.93 eV off (root mean square). Half of the valence offsets were within 0.38 eV, but 19 missed by over 1 eV, and the worst by 3.9 eV. Sorted afterwards, those with a face that is said to be made neutral by a partly filled plane, or with a warning of a field, did no better than predicting no change, and those with a gap of over 6 eV were about 1.2 eV off. The work and the dipole are unchecked. About a fifth of the library was added after this comparison: most of its magnets, ordered alloys and semimetals, every crystal of over 24 atoms, and those with Pr, Nd or a noble gas.", "properties": {"valence offset": {"bar": "missed, with a mean error in a change of 0.92 eV, against a bar of 0.35 and 1.76 for predicting no change", "least_change_taken_as_resolved": "0.95 eV"}, "conduction offset": {"bar": "missed, with a mean error in a change of 0.70 eV, against a bar of 0.35 and 1.42 for predicting no change", "least_change_taken_as_resolved": "0.95 eV"}}}, "known_limit": "Our DFT code often warns that a k-mesh, which is shifted off Γ, lacks the crystal's symmetry. For 107 bulk crystals with that warning, the HSE06 gaps were within 0.1 eV of VASP's. Its effect on the slabs is untested.", "warnings": ["Nothing tests how far the two crystals would react in time, or whether this interface could be grown. Other faces, endings or oxygen contents can give very different values."], "caution": "Some of these results are doubtful; see the notes after them.", "substrate": {"formula": "CuBS2", "space_group": "I-42d", "lattice_lengths_A": [4.974, 4.974, 9.012], "face": "(101)", "cells_in_the_ending": 1, "outer_planes_before_relaxing": "Cu, S at 0.5 Å, Cu at 1.1 Å, S at 1.9 Å", "on_the_relaxed_bare_face": "each element's outermost atom lies at a depth of 0.0 Å for S, 0.1 Å for Cu and 1.8 Å for B", "hse06_gap_eV": 2.74, "r2scan_rvv10_gap_without_spin_orbit_coupling_eV": 1.91, "spin_orbit_coupling_included": true, "bare_ionisation_energy_eV": 5.6, "bare_electron_affinity_eV": 2.87}, "film": {"formula": "BN", "space_group": "F-43m", "lattice_lengths_A": [3.611, 3.611, 3.611], "face": "(100)", "cells_in_the_ending": 2, "outer_planes_before_relaxing": "B, N₂ at 0.9 Å, B₂ at 1.8 Å, N₂ at 2.7 Å", "on_the_relaxed_bare_face": "each element's outermost atom lies at a depth of 0.0 Å for B and 0.4 Å for N", "note": "The lattice lengths are the unstrained crystal's, and the bare levels the strained film's.", "hse06_gap_eV": 5.79, "r2scan_rvv10_gap_without_spin_orbit_coupling_eV": 4.96, "spin_orbit_coupling_included": false, "bare_ionisation_energy_eV": null, "bare_electron_affinity_eV": null}, "fit": "8 cells of BN(100) on 2 of CuBS₂(101), in 51.2 Å² and 208 atoms; the film is strained by +0.8% and −2.6% in the plane and +0.4% along its normal", "values": {"valence_offset_eV": null, "conduction_offset_eV": null, "work_of_separation_J_per_m2": null, "shortest_distance_across_A": 1.96, "interface_dipole_eV": null, "alignment": null}, "standard_errors": {"valence_offset_eV": null, "conduction_offset_eV": null, "interface_dipole_eV": null}, "definitions": {"valence_offset_eV": "The film's valence edge less the substrate's.", "conduction_offset_eV": "The film's conduction edge less the substrate's.", "work_of_separation_J_per_m2": "The energy to part the interface into two relaxed slabs, with the film still strained.", "shortest_distance_across_A": "The shortest distance between an atom of the substrate and one of the film.", "interface_dipole_eV": "How far joining raises the film's levels against the substrate's, from where a common vacuum level puts them.", "standard_errors": "Rough allowances for tied endings, a field in a slab, charge in r²SCAN's bands or a semimetal's gap on the k-mesh. They aren't statistical, and leave out the method's own error."}, "search": ["CuBS₂ ends, before relaxing and in one cell of its face, in Cu, S at 0.5 Å, Cu at 1.1 Å, S at 1.9 Å", "BN(100) is made neutral by a partly filled outer plane, and ends, before relaxing and in 2 cells of its face, in B, N₂ at 0.9 Å, B₂ at 1.8 Å, N₂ at 2.7 Å"], "other_endings": null, "bonding": "shortest distance across 1.96 Å (B–S, the film's atom first); contacts within 1.17 times their covalent radii and 0.7 Å of both atoms' shortest: B–S 3.9 per nm² at 1.96–2.04 Å, N–Cu 5.9 per nm² at 1.97–1.99 Å, B–Cu 5.9 per nm² at 2.10–2.30 Å", "structure": {"cell_A": [[4.974, 0.0, 0.0], [0.0, 10.294, 0.0], [0.0, 0.0, 50.4]], "symbols": "S B S B S Cu S Cu S B S B S Cu S Cu S B S B S Cu S Cu S B S B S Cu S Cu S B S B S Cu S Cu S B S B S Cu S Cu S B S B S Cu S Cu S B S B S Cu S Cu S B S B S Cu S Cu S B S B S Cu S Cu B N N B B N N B B N N B B N N B B N N B B N N B B N N B B N N B B N N B B N N B B N N B B N N B B N N B B N N B B N N B B N N B B N N B B N N B B N N B B N N B B N N B B N N B B N N B B N N B B N N B B N N B B N N B B N N B B N N B B N N B B N N B B N N B", "substrate_atoms": 80, "positions_from_the_learned_potential_A": [[1.21, 3.15, 7.34], [0.27, 4.5, 8.16], [3.47, 1.06, 7.97], [2.46, 2.56, 8.65], [3.65, 4.15, 8.99], [4.91, 0.73, 9.72], [1.52, 2.24, 10.31], [0.01, 3.86, 10.8], [3.73, 0.42, 11.61], [2.48, 1.87, 11.93], [3.47, 3.47, 12.47], [2.49, 5.06, 13.01], [1.24, 1.37, 13.33], [0.0, 3.08, 14.1], [1.51, 4.67, 14.65], [2.49, 1.11, 15.19], [3.73, 2.82, 15.97], [2.49, 4.28, 16.28], [0.98, 0.72, 16.82], [0.0, 2.31, 17.37], [1.24, 3.77, 17.68], [2.49, 0.34, 18.46], [3.99, 1.93, 19.0], [2.49, 3.51, 19.55], [1.24, 0.08, 20.32], [0.0, 1.54, 20.63], [0.98, 3.13, 21.18], [0.0, 4.72, 21.72], [3.73, 1.03, 22.04], [2.49, 2.74, 22.81], [3.98, 4.33, 23.37], [4.96, 0.75, 23.89], [1.24, 2.47, 24.65], [0.0, 3.93, 24.98], [3.52, 0.34, 25.57], [2.5, 1.94, 26.01], [3.72, 3.41, 26.4], [4.97, 10.19, 27.38], [1.64, 1.5, 27.61], [4.9, 2.78, 28.08], [3.7, 8.29, 7.34], [2.76, 9.65, 8.16], [0.98, 6.21, 7.97], [4.95, 7.71, 8.65], [1.17, 9.3, 8.99], [2.42, 5.88, 9.72], [4.0, 7.39, 10.31], [2.49, 9.0, 10.8], [1.24, 5.57, 11.61], [4.97, 7.02, 11.93], [0.98, 8.61, 12.47], [0.0, 10.2, 13.01], [3.73, 6.52, 13.33], [2.49, 8.23, 14.1], [3.99, 9.82, 14.65], [0.0, 6.26, 15.19], [1.24, 7.97, 15.97], [0.0, 9.43, 16.28], [3.47, 5.87, 16.82], [2.49, 7.46, 17.37], [3.73, 8.92, 17.68], [0.0, 5.49, 18.46], [1.51, 7.07, 19.0], [0.0, 8.66, 19.55], [3.73, 5.23, 20.32], [2.49, 6.69, 20.63], [3.47, 8.28, 21.18], [2.49, 9.86, 21.72], [1.24, 6.18, 22.04], [0.0, 7.89, 22.81], [1.51, 9.49, 23.37], [2.43, 5.9, 23.95], [3.7, 7.64, 24.62], [2.47, 9.08, 25.0], [0.88, 5.53, 25.61], [4.91, 7.17, 26.05], [1.22, 8.57, 26.42], [2.63, 5.26, 26.83], [3.71, 7.02, 27.58], [3.06, 9.16, 28.5], [2.75, 9.27, 43.06], [1.49, 9.27, 42.65], [4.0, 9.27, 42.66], [1.5, 7.98, 41.75], [3.99, 7.98, 41.75], [0.26, 7.99, 40.84], [0.26, 0.26, 40.84], [2.75, 9.27, 39.93], [0.26, 9.27, 39.93], [1.5, 9.27, 39.03], [3.99, 9.27, 39.03], [1.5, 7.98, 38.13], [3.99, 7.98, 38.13], [0.26, 7.98, 37.22], [0.26, 0.26, 37.22], [2.75, 9.27, 36.32], [0.26, 9.27, 36.32], [1.5, 9.27, 35.41], [3.99, 9.27, 35.41], [3.99, 0.26, 34.5], [3.99, 7.98, 34.5], [0.26, 7.98, 33.59], [0.26, 0.26, 33.59], [2.75, 9.27, 32.7], [0.26, 9.27, 32.69], [1.52, 9.27, 31.79], [3.98, 9.28, 31.8], [3.99, 0.29, 30.87], [4.0, 7.98, 30.9], [0.26, 8.06, 30.01], [0.26, 0.24, 30.0], [0.12, 9.28, 29.41], [2.75, 4.12, 43.06], [1.49, 4.12, 42.65], [4.0, 4.12, 42.66], [1.5, 2.84, 41.75], [3.99, 2.84, 41.75], [0.26, 2.85, 40.84], [0.26, 5.4, 40.84], [2.75, 4.12, 39.93], [0.26, 4.12, 39.93], [1.5, 4.12, 39.03], [3.99, 4.12, 39.03], [1.5, 2.84, 38.13], [3.99, 2.84, 38.13], [0.26, 2.84, 37.22], [0.26, 5.41, 37.22], [2.75, 4.12, 36.32], [0.26, 4.12, 36.32], [1.5, 4.12, 35.41], [3.99, 4.12, 35.41], [3.99, 5.41, 34.5], [3.99, 2.84, 34.5], [0.26, 2.84, 33.59], [0.26, 5.41, 33.59], [2.74, 4.12, 32.7], [0.26, 4.12, 32.69], [1.52, 4.12, 31.79], [3.97, 4.12, 31.8], [3.99, 5.41, 30.9], [3.93, 2.83, 30.89], [0.22, 2.91, 30.0], [0.28, 5.42, 30.01], [0.22, 4.19, 29.5], [0.26, 1.55, 43.06], [3.98, 1.55, 42.65], [1.52, 1.55, 42.66], [3.99, 0.26, 41.75], [1.5, 0.26, 41.75], [2.75, 0.27, 40.84], [2.75, 2.83, 40.84], [0.26, 1.55, 39.93], [2.75, 1.55, 39.93], [3.99, 1.55, 39.03], [1.5, 1.55, 39.03], [3.99, 0.26, 38.13], [1.5, 0.26, 38.13], [2.75, 0.26, 37.22], [2.75, 2.84, 37.22], [0.26, 1.55, 36.32], [2.75, 1.55, 36.32], [3.99, 1.55, 35.41], [1.5, 1.55, 35.41], [1.5, 2.84, 34.5], [1.5, 0.26, 34.5], [2.75, 0.26, 33.59], [2.75, 2.84, 33.59], [0.26, 1.55, 32.69], [2.74, 1.55, 32.69], [3.99, 1.55, 31.8], [1.49, 1.54, 31.78], [1.52, 2.83, 30.87], [1.51, 0.25, 30.86], [2.77, 0.29, 29.92], [2.73, 2.76, 29.99], [2.6, 1.56, 29.26], [0.26, 6.7, 43.06], [3.98, 6.7, 42.65], [1.52, 6.7, 42.66], [3.99, 5.41, 41.75], [1.5, 5.41, 41.75], [2.75, 5.42, 40.84], [2.75, 7.98, 40.84], [0.26, 6.7, 39.93], [2.75, 6.7, 39.93], [3.99, 6.7, 39.03], [1.5, 6.7, 39.03], [3.99, 5.41, 38.13], [1.5, 5.41, 38.13], [2.75, 5.41, 37.22], [2.75, 7.98, 37.22], [0.26, 6.7, 36.32], [2.75, 6.7, 36.32], [3.99, 6.7, 35.41], [1.5, 6.7, 35.41], [1.5, 7.98, 34.5], [1.5, 5.41, 34.5], [2.75, 5.41, 33.59], [2.75, 7.98, 33.59], [0.27, 6.7, 32.7], [2.75, 6.7, 32.7], [4.01, 6.7, 31.81], [1.5, 6.7, 31.8], [1.5, 7.97, 30.87], [1.55, 5.43, 30.87], [2.78, 5.45, 30.0], [2.74, 7.9, 30.01], [2.97, 6.66, 29.35]], "relaxed_positions_A": [[1.21, 3.15, 7.34], [0.27, 4.5, 8.16], [3.47, 1.06, 7.97], [2.46, 2.56, 8.65], [3.65, 4.15, 8.99], [4.91, 0.73, 9.72], [1.52, 2.24, 10.31], [0.01, 3.86, 10.8], [3.73, 0.42, 11.61], [2.48, 1.87, 11.93], [3.47, 3.47, 12.47], [2.49, 5.06, 13.01], [1.24, 1.37, 13.33], [0.0, 3.08, 14.1], [1.51, 4.67, 14.65], [2.49, 1.11, 15.19], [3.73, 2.82, 15.97], [2.49, 4.28, 16.28], [0.98, 0.72, 16.82], [0.0, 2.31, 17.37], [1.24, 3.77, 17.68], [2.49, 0.34, 18.46], [3.99, 1.93, 19.0], [2.49, 3.51, 19.55], [1.24, 0.08, 20.32], [0.0, 1.54, 20.63], [0.98, 3.13, 21.18], [0.0, 4.72, 21.72], [3.73, 1.03, 22.04], [2.49, 2.74, 22.81], [3.98, 4.34, 23.38], [4.96, 0.76, 23.89], [1.23, 2.48, 24.66], [-0.01, 3.94, 25.01], [3.52, 0.35, 25.54], [2.49, 1.94, 26.03], [3.7, 3.44, 26.43], [4.93, 10.17, 27.37], [1.64, 1.46, 27.63], [4.86, 2.68, 28.09], [3.7, 8.29, 7.34], [2.76, 9.65, 8.16], [0.98, 6.21, 7.97], [4.95, 7.71, 8.65], [1.17, 9.3, 8.99], [2.42, 5.88, 9.72], [4.0, 7.39, 10.31], [2.49, 9.0, 10.8], [1.24, 5.57, 11.61], [4.97, 7.02, 11.93], [0.98, 8.61, 12.47], [0.0, 10.2, 13.01], [3.73, 6.52, 13.33], [2.49, 8.23, 14.1], [3.99, 9.82, 14.65], [0.0, 6.26, 15.19], [1.24, 7.97, 15.97], [0.0, 9.43, 16.28], [3.47, 5.87, 16.82], [2.49, 7.46, 17.37], [3.73, 8.92, 17.68], [0.0, 5.49, 18.46], [1.51, 7.07, 19.0], [0.0, 8.66, 19.55], [3.73, 5.23, 20.32], [2.49, 6.69, 20.63], [3.47, 8.28, 21.18], [2.49, 9.86, 21.72], [1.24, 6.18, 22.04], [0.0, 7.89, 22.81], [1.5, 9.49, 23.35], [2.41, 5.89, 23.96], [3.69, 7.63, 24.6], [2.46, 9.08, 24.99], [0.91, 5.52, 25.64], [4.9, 7.16, 26.03], [1.21, 8.56, 26.39], [2.56, 5.26, 27.09], [3.76, 7.07, 27.6], [3.09, 9.12, 28.57], [2.78, 9.22, 43.1], [1.53, 9.22, 42.7], [4.04, 9.22, 42.7], [1.54, 7.93, 41.8], [4.03, 7.93, 41.8], [0.29, 7.94, 40.88], [0.29, 0.2, 40.89], [2.78, 9.22, 39.98], [0.3, 9.22, 39.98], [1.54, 9.22, 39.08], [4.03, 9.22, 39.08], [1.54, 7.93, 38.18], [4.03, 7.93, 38.18], [0.29, 7.93, 37.27], [0.29, 0.21, 37.27], [2.78, 9.22, 36.36], [0.29, 9.22, 36.36], [1.54, 9.22, 35.46], [4.03, 9.22, 35.46], [4.03, 0.21, 34.55], [4.03, 7.93, 34.55], [0.29, 7.93, 33.64], [0.29, 0.21, 33.64], [2.78, 9.22, 32.74], [0.3, 9.22, 32.74], [1.56, 9.22, 31.83], [4.01, 9.23, 31.84], [4.04, 0.24, 30.91], [4.03, 7.93, 30.95], [0.29, 8.0, 30.04], [0.32, 0.19, 30.03], [0.17, 9.24, 29.46], [2.78, 4.07, 43.1], [1.53, 4.07, 42.7], [4.04, 4.07, 42.7], [1.54, 2.78, 41.8], [4.03, 2.78, 41.8], [0.29, 2.79, 40.88], [0.29, 5.35, 40.89], [2.78, 4.07, 39.98], [0.3, 4.07, 39.98], [1.54, 4.07, 39.08], [4.03, 4.07, 39.08], [1.54, 2.78, 38.18], [4.03, 2.78, 38.18], [0.29, 2.78, 37.27], [0.29, 5.36, 37.27], [2.78, 4.07, 36.36], [0.29, 4.07, 36.36], [1.54, 4.07, 35.46], [4.03, 4.07, 35.46], [4.03, 5.36, 34.55], [4.03, 2.78, 34.55], [0.29, 2.78, 33.64], [0.29, 5.36, 33.64], [2.77, 4.07, 32.74], [0.29, 4.07, 32.74], [1.55, 4.07, 31.82], [4.0, 4.07, 31.84], [4.01, 5.36, 30.93], [3.97, 2.77, 30.93], [0.26, 2.85, 30.02], [0.3, 5.37, 30.03], [0.24, 4.14, 29.57], [0.3, 1.5, 43.1], [4.01, 1.5, 42.7], [1.55, 1.5, 42.7], [4.02, 0.21, 41.8], [1.54, 0.21, 41.8], [2.78, 0.22, 40.88], [2.78, 2.78, 40.89], [0.29, 1.5, 39.98], [2.78, 1.5, 39.98], [4.03, 1.5, 39.08], [1.54, 1.5, 39.08], [4.03, 0.21, 38.18], [1.54, 0.21, 38.18], [2.78, 0.21, 37.27], [2.78, 2.78, 37.27], [0.29, 1.5, 36.36], [2.78, 1.5, 36.36], [4.03, 1.5, 35.46], [1.54, 1.5, 35.46], [1.54, 2.78, 34.55], [1.54, 0.21, 34.55], [2.78, 0.21, 33.64], [2.78, 2.78, 33.64], [0.3, 1.49, 32.74], [2.78, 1.5, 32.74], [4.03, 1.5, 31.83], [1.54, 1.5, 31.82], [1.55, 2.79, 30.91], [1.55, 0.2, 30.91], [2.83, 0.25, 29.94], [2.77, 2.71, 30.02], [2.65, 1.52, 29.3], [0.3, 6.64, 43.1], [4.01, 6.64, 42.7], [1.55, 6.64, 42.7], [4.02, 5.36, 41.8], [1.54, 5.36, 41.8], [2.78, 5.37, 40.88], [2.78, 7.92, 40.89], [0.29, 6.64, 39.98], [2.78, 6.64, 39.98], [4.03, 6.64, 39.08], [1.54, 6.64, 39.08], [4.03, 5.36, 38.18], [1.54, 5.36, 38.18], [2.78, 5.36, 37.27], [2.78, 7.93, 37.27], [0.29, 6.64, 36.36], [2.78, 6.64, 36.36], [4.03, 6.64, 35.46], [1.54, 6.64, 35.46], [1.54, 7.93, 34.55], [1.54, 5.36, 34.55], [2.78, 5.36, 33.64], [2.78, 7.93, 33.64], [0.3, 6.64, 32.75], [2.78, 6.65, 32.74], [4.04, 6.64, 31.84], [1.53, 6.65, 31.85], [1.52, 7.92, 30.93], [1.56, 5.38, 30.91], [2.79, 5.39, 30.0], [2.75, 7.85, 30.05], [2.95, 6.62, 29.43]], "largest_force_eV_per_A": 0.19}, "notes_on_the_results": {"warnings": ["The slab of BN carries a field. The values are less sure for that.", "BN's bare levels, and so the dipole, are those of its partly filled plane, and may be far from a real surface's. So may the line-up, where the crystals hardly bond.", "The crystals have begun to react or mix, and the values include that. These atoms have lost at least half of their shortest bonds to their own crystal, and are bonded to the other: 1 Cu of CuBS₂ (from S to N).", "The pairs of endings don't all have the same shares of the elements at their interfaces. Between those that differ, the true order depends on the elements' chemical potentials, which the ranking leaves out.", "The comparison with measurements ranked the pairs of endings by their works of separation less the learned potential's costs of cutting their faces, and wasn't repeated with this ranking."], "why_null": "Values of bare_ionisation_energy_eV, bare_electron_affinity_eV, valence_offset_eV, conduction_offset_eV, work_of_separation_J_per_m2, interface_dipole_eV, alignment and other_endings that aren't known to be sound are left out."}, "run_times": ["structure search with the learned potential PET-MAD and D3 (208 atoms): 833 s on 16 vCPUs (AMD EPYC).", "r²SCAN+rVV10 potentials and edges of a bulk crystal in our DFT code, 2 runs (2 to 8 atoms): 5 s each on 16 vCPUs (AMD EPYC).", "HSE06 band edges of a bulk crystal in our DFT code, 2 runs (2 to 8 atoms): 6 to 9 s each on 16 vCPUs (AMD EPYC).", "r²SCAN+rVV10 relaxation of a slab in our DFT code, 7 runs (80 to 208 atoms): 67 to 1,804 s each on 16 vCPUs (AMD EPYC, Intel Xeon).", "r²SCAN+rVV10 single point of a slab in our DFT code, 7 runs (80 to 208 atoms): 28 to 288 s each on 16 vCPUs (AMD EPYC, Intel Xeon).", "r²SCAN+rVV10 single points of two or three slabs that differ in their far faces, for the ranking, in our DFT code (32 to 36 atoms): 26 s on 16 vCPUs (Intel Xeon).", "HSE06 band edges of CuBS₂, at listed points and over the zone, in our DFT code (8 atoms): 13 s on 16 vCPUs (Intel Xeon).", "HSE06 band edges of BN, at listed points and over the zone, in our DFT code (2 atoms): 7 s on 16 vCPUs (AMD EPYC)."]}